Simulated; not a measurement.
{"material": "Fm-3m SrCl₂(110) on R-3m BaSiF₆(10-10)", "family": "junctions of semiconductors and insulators", "design": {"substrate": "BaSiF6", "film": "SrCl2", "fit": 1}, "method": "One abrupt interface between two stoichiometric slabs in vacuum, at 0 K, with the film strained to the substrate. Indices are on the axes of each space group's standard setting. Each crystal was relaxed beforehand in r²SCAN+rVV10 in VASP. The learned potential PET-MAD ranked its faces and endings, and with D3 chose the arrangement, and but for magnetic metals and some other magnets set the film's thinning and inner displacements and each slab's far face, which DFT holds as they are. r²SCAN+rVV10 in our DFT code (PAW, 480 eV, dipole correction) relaxed up to 6 Å on each side of the interface, and the same atoms of each slab alone, for up to three pairs of endings. The values are those of the pair with the highest work of separation less the cost of its two cuts, which is the potential's less what the bare slabs gain in DFT. Band edges are those of the unstrained bulk crystals in HSE06, plus any spin–orbit shift from r²SCAN in VASP, lined up by the atoms' potentials in each slab's middle, and followed to the interface along any field there.", "check_against_measurements": {"summary": "The valence offsets were compared with published measurements on 103 pairs, whatever face was measured, and the conduction offsets on 40, many of them derived from measured gaps. They were 0.91 and 0.93 eV off (root mean square). Half of the valence offsets were within 0.38 eV, but 19 missed by over 1 eV, and the worst by 3.9 eV. Sorted afterwards, those with a face that is said to be made neutral by a partly filled plane, or with a warning of a field, did no better than predicting no change, and those with a gap of over 6 eV were about 1.2 eV off. The work and the dipole are unchecked. About a fifth of the library was added after this comparison: most of its magnets, ordered alloys and semimetals, every crystal of over 24 atoms, and those with Pr, Nd or a noble gas.", "properties": {"valence offset": {"bar": "missed, with a mean error in a change of 0.92 eV, against a bar of 0.35 and 1.76 for predicting no change", "least_change_taken_as_resolved": "0.95 eV"}, "conduction offset": {"bar": "missed, with a mean error in a change of 0.70 eV, against a bar of 0.35 and 1.42 for predicting no change", "least_change_taken_as_resolved": "0.95 eV"}}}, "known_limit": "Our DFT code often warns that a k-mesh, which is shifted off Γ, lacks the crystal's symmetry. For 107 bulk crystals with that warning, the HSE06 gaps were within 0.1 eV of VASP's. Its effect on the slabs is untested.", "warnings": ["Nothing tests how far the two crystals would react in time, or whether this interface could be grown. Other faces, endings or oxygen contents can give very different values."], "substrate": {"formula": "BaSiF6", "space_group": "R-3m", "lattice_lengths_A": [7.131, 7.131, 6.939], "face": "(10-10)", "cells_in_the_ending": 1, "outer_planes_before_relaxing": "F, F₂ at 0.7 Å, BaSi at 1.4 Å, F₃ at 2.1 Å", "on_the_relaxed_bare_face": "each element's outermost atom lies at a depth of 0.0 Å for F, 1.3 Å for Si and 1.4 Å for Ba", "hse06_gap_eV": 10.32, "r2scan_rvv10_gap_without_spin_orbit_coupling_eV": 8.84, "spin_orbit_coupling_included": true, "bare_ionisation_energy_eV": 10.52, "bare_electron_affinity_eV": 0.21}, "film": {"formula": "SrCl2", "space_group": "Fm-3m", "lattice_lengths_A": [6.962, 6.962, 6.962], "face": "(110)", "cells_in_the_ending": 1, "outer_planes_before_relaxing": "SrCl₂, SrCl₂ at 2.5 Å", "on_the_relaxed_bare_face": "each element's outermost atom lies at a depth of 0.0 Å for Cl and 0.3 Å for Sr", "note": "The lattice lengths are the unstrained crystal's, and the bare levels the strained film's.", "hse06_gap_eV": 6.65, "r2scan_rvv10_gap_without_spin_orbit_coupling_eV": 5.85, "spin_orbit_coupling_included": true, "bare_ionisation_energy_eV": 7.35, "bare_electron_affinity_eV": 0.7}, "fit": "3 cells of SrCl₂(110) on 2 of BaSiF₆(10-10), with [001] along [0001], in 99.0 Å² and 216 atoms; the film is strained by −0.3% and −3.4% in the plane and +2.5% along its normal", "values": {"valence_offset_eV": 3.97, "conduction_offset_eV": 0.3, "work_of_separation_J_per_m2": 0.37, "shortest_distance_across_A": 2.61, "interface_dipole_eV": 0.8, "alignment": "staggered (type II), with the lower conduction edge in BaSiF₆ and the higher valence edge in SrCl₂"}, "standard_errors": {}, "definitions": {"valence_offset_eV": "The film's valence edge less the substrate's.", "conduction_offset_eV": "The film's conduction edge less the substrate's.", "work_of_separation_J_per_m2": "The energy to part the interface into two relaxed slabs, with the film still strained.", "shortest_distance_across_A": "The shortest distance between an atom of the substrate and one of the film.", "interface_dipole_eV": "How far joining raises the film's levels against the substrate's, from where a common vacuum level puts them."}, "search": ["the learned potential PET-MAD, with D3's dispersion, relaxed 32 placings, and has a work of separation of 0.46 J/m² for this one", "BaSiF₆ ends, before relaxing and in one cell of its face, in F, F₂ at 0.7 Å, BaSi at 1.4 Å, F₃ at 2.1 Å", "SrCl₂ ends, before relaxing and in one cell of its face, in SrCl₂, SrCl₂ at 2.5 Å"], "other_endings": [], "bonding": "shortest distance across 2.61 Å (Sr–F, the film's atom first); contacts within 1.17 times their covalent radii and 0.7 Å of both atoms' shortest: Sr–F 4.0 per nm² at 2.61–2.76 Å, Cl–Ba 2.0 per nm² at 3.01–3.15 Å", "structure": {"cell_A": [[6.939, 0.0, 0.0], [0.0, 14.262, 0.0], [0.0, 0.0, 51.84]], "symbols": "F F F Ba Si F F F F F F Ba Si F F F F F F Ba Si F F F F F F Ba Si F F F F F F Ba Si F F F F F F Ba Si F F F F F F Ba Si F F F F F F Ba Si F F F F F F Ba Si F F F F F F Ba Si F F F F F F Ba Si F F F F F F Ba Si F F F F F F Ba Si F F F F F F Ba Si F F F F F F Ba Si F F F F F F Ba Si F F F F F F Ba Si F F F F F F Ba Si F F F Sr Cl Cl Sr Cl Cl Sr Cl Cl Sr Cl Cl Sr Cl Cl Sr Cl Cl Sr Cl Cl Sr Cl Cl Sr Cl Cl Sr Cl Cl Sr Cl Cl Sr Cl Cl Sr Cl Cl Sr Cl Cl Sr Cl Cl Sr Cl Cl Sr Cl Cl Sr Cl Cl Sr Cl Cl Sr Cl Cl Sr Cl Cl Sr Cl Cl Sr Cl Cl Sr Cl Cl", "substrate_atoms": 144, "positions_from_the_learned_potential_A": [[4.62, 7.13, 6.54], [6.69, 1.18, 7.19], [6.7, 5.97, 7.19], [2.18, 7.13, 8.01], [5.69, 7.13, 7.83], [4.69, 5.93, 8.56], [4.68, 1.2, 8.56], [0.15, 3.57, 8.66], [6.65, 7.14, 9.27], [2.2, 4.74, 9.19], [2.19, 2.39, 9.2], [4.72, 3.57, 9.97], [1.2, 3.57, 9.94], [0.26, 2.37, 10.7], [0.26, 4.76, 10.7], [2.46, 7.13, 10.7], [2.27, 3.57, 11.26], [4.46, 1.18, 11.37], [4.46, 5.95, 11.37], [6.92, 7.13, 12.04], [3.47, 7.13, 12.07], [2.47, 5.94, 12.75], [2.47, 1.19, 12.75], [4.78, 3.57, 12.75], [4.47, 7.13, 13.44], [6.78, 4.75, 13.44], [6.78, 2.38, 13.44], [2.31, 3.57, 14.12], [5.78, 3.57, 14.12], [4.78, 2.38, 14.81], [4.78, 4.75, 14.81], [0.16, 7.13, 14.81], [6.78, 3.57, 15.49], [2.16, 1.19, 15.5], [2.16, 5.94, 15.5], [4.63, 7.13, 16.18], [1.16, 7.13, 16.18], [0.16, 5.94, 16.87], [0.16, 1.19, 16.87], [2.47, 3.57, 16.87], [2.16, 7.13, 17.55], [4.47, 4.75, 17.56], [4.47, 2.38, 17.56], [6.94, 3.57, 18.24], [3.47, 3.57, 18.24], [2.47, 2.38, 18.93], [2.47, 4.75, 18.93], [4.78, 7.13, 18.93], [4.47, 3.57, 19.61], [6.78, 1.19, 19.61], [6.78, 5.94, 19.61], [2.31, 7.14, 20.27], [5.78, 7.13, 20.29], [4.78, 5.93, 20.97], [4.8, 1.18, 21.0], [0.11, 3.59, 21.19], [6.78, 7.11, 21.68], [2.13, 4.76, 21.81], [2.11, 2.38, 21.73], [4.59, 3.58, 22.33], [1.17, 3.55, 22.52], [0.17, 2.36, 23.23], [0.19, 4.72, 23.29], [2.61, 7.2, 23.02], [2.22, 3.49, 23.82], [4.6, 1.17, 23.83], [4.66, 6.01, 23.68], [0.05, 14.21, 24.35], [3.56, 0.0, 24.51], [2.68, 5.91, 25.01], [2.72, 1.24, 25.3], [4.62, 14.04, 25.78], [4.62, 14.26, 6.54], [6.69, 8.31, 7.19], [6.7, 13.1, 7.19], [2.18, 0.0, 8.01], [5.69, 0.0, 7.83], [4.69, 13.06, 8.56], [4.68, 8.33, 8.56], [0.15, 10.7, 8.66], [6.65, 0.01, 9.27], [2.2, 11.87, 9.19], [2.19, 9.52, 9.2], [4.72, 10.7, 9.97], [1.2, 10.7, 9.94], [0.26, 9.5, 10.7], [0.26, 11.89, 10.7], [2.46, 14.26, 10.7], [2.27, 10.7, 11.26], [4.46, 8.31, 11.37], [4.46, 13.08, 11.37], [6.92, 0.0, 12.04], [3.47, 14.26, 12.07], [2.47, 13.07, 12.75], [2.47, 8.32, 12.75], [4.78, 10.7, 12.75], [4.47, 14.26, 13.44], [6.78, 11.88, 13.44], [6.78, 9.51, 13.44], [2.31, 10.7, 14.12], [5.78, 10.7, 14.12], [4.78, 9.51, 14.81], [4.78, 11.88, 14.81], [0.16, 14.26, 14.81], [6.78, 10.7, 15.49], [2.16, 8.32, 15.5], [2.16, 13.07, 15.5], [4.63, 14.26, 16.18], [1.16, 14.26, 16.18], [0.16, 13.07, 16.87], [0.16, 8.32, 16.87], [2.47, 10.7, 16.87], [2.16, 14.26, 17.55], [4.47, 11.88, 17.56], [4.47, 9.51, 17.56], [6.94, 10.7, 18.24], [3.47, 10.7, 18.24], [2.47, 9.51, 18.93], [2.47, 11.88, 18.93], [4.78, 14.26, 18.93], [4.47, 10.7, 19.61], [6.78, 8.32, 19.61], [6.78, 13.07, 19.61], [2.32, 0.0, 20.28], [5.78, 14.26, 20.29], [4.79, 13.08, 20.99], [4.78, 8.3, 20.99], [0.07, 10.71, 21.12], [6.79, 14.26, 21.66], [2.05, 11.95, 21.73], [2.11, 9.55, 21.66], [4.56, 10.69, 22.33], [1.14, 10.7, 22.45], [0.18, 9.49, 23.16], [0.11, 11.84, 23.22], [2.51, 0.11, 23.19], [2.19, 10.7, 23.73], [4.56, 8.4, 23.76], [4.42, 13.03, 23.7], [0.14, 7.15, 24.45], [3.61, 7.14, 24.39], [2.49, 13.13, 25.23], [2.57, 8.24, 25.18], [4.63, 7.18, 25.75], [6.26, 0.69, 44.96], [1.04, 12.57, 45.3], [4.54, 12.57, 45.3], [2.79, 12.57, 42.81], [4.54, 0.68, 42.65], [1.04, 0.68, 42.65], [6.26, 0.68, 40.17], [1.09, 12.57, 40.17], [4.5, 12.57, 40.17], [2.79, 12.57, 37.64], [4.56, 0.68, 37.64], [1.03, 0.68, 37.64], [6.26, 0.68, 35.12], [1.09, 12.57, 35.12], [4.5, 12.57, 35.12], [2.79, 12.57, 32.6], [4.56, 0.68, 32.6], [1.03, 0.68, 32.6], [6.21, 0.71, 30.07], [1.16, 12.62, 30.03], [4.62, 12.44, 30.12], [2.92, 12.5, 27.68], [3.78, 0.88, 28.36], [0.41, 0.67, 27.3], [6.26, 5.44, 44.96], [1.04, 3.06, 45.3], [4.54, 3.06, 45.3], [2.79, 3.06, 42.81], [4.54, 5.44, 42.65], [1.04, 5.44, 42.65], [6.26, 5.44, 40.17], [1.09, 3.06, 40.17], [4.5, 3.06, 40.17], [2.79, 3.06, 37.64], [4.56, 5.44, 37.64], [1.03, 5.44, 37.64], [6.26, 5.44, 35.12], [1.09, 3.06, 35.12], [4.5, 3.06, 35.12], [2.79, 3.06, 32.6], [4.56, 5.44, 32.6], [1.03, 5.44, 32.6], [6.28, 5.41, 29.99], [1.22, 3.09, 29.91], [4.76, 3.1, 30.46], [2.3, 3.02, 27.23], [4.17, 5.07, 27.83], [0.67, 5.66, 27.22], [6.26, 10.19, 44.96], [1.04, 7.82, 45.3], [4.54, 7.82, 45.3], [2.79, 7.81, 42.81], [4.54, 10.19, 42.65], [1.04, 10.19, 42.65], [6.26, 10.19, 40.17], [1.09, 7.81, 40.17], [4.5, 7.81, 40.17], [2.79, 7.81, 37.64], [4.56, 10.19, 37.64], [1.03, 10.19, 37.64], [6.26, 10.19, 35.12], [1.09, 7.81, 35.12], [4.5, 7.81, 35.12], [2.79, 7.81, 32.6], [4.56, 10.19, 32.6], [1.03, 10.19, 32.6], [6.41, 10.18, 29.87], [1.21, 7.76, 30.06], [4.64, 7.86, 30.08], [2.98, 7.78, 27.69], [4.69, 10.21, 27.33], [1.17, 10.13, 27.42]], "relaxed_positions_A": [[4.62, 7.13, 6.54], [6.69, 1.18, 7.19], [6.7, 5.97, 7.19], [2.18, 7.13, 8.01], [5.69, 7.13, 7.83], [4.69, 5.93, 8.56], [4.68, 1.2, 8.56], [0.15, 3.57, 8.66], [6.65, 7.14, 9.27], [2.2, 4.74, 9.19], [2.19, 2.39, 9.2], [4.72, 3.57, 9.97], [1.2, 3.57, 9.94], [0.26, 2.37, 10.7], [0.26, 4.76, 10.7], [2.46, 7.13, 10.7], [2.27, 3.57, 11.26], [4.46, 1.18, 11.37], [4.46, 5.95, 11.37], [6.92, 7.13, 12.04], [3.47, 7.13, 12.07], [2.47, 5.94, 12.75], [2.47, 1.19, 12.75], [4.78, 3.57, 12.75], [4.47, 7.13, 13.44], [6.78, 4.75, 13.44], [6.78, 2.38, 13.44], [2.31, 3.57, 14.12], [5.78, 3.57, 14.12], [4.78, 2.38, 14.81], [4.78, 4.75, 14.81], [0.16, 7.13, 14.81], [6.78, 3.57, 15.49], [2.16, 1.19, 15.5], [2.16, 5.94, 15.5], [4.63, 7.13, 16.18], [1.16, 7.13, 16.18], [0.16, 5.94, 16.87], [0.16, 1.19, 16.87], [2.47, 3.57, 16.87], [2.16, 7.13, 17.55], [4.47, 4.75, 17.56], [4.47, 2.38, 17.56], [6.94, 3.57, 18.24], [3.47, 3.57, 18.24], [2.47, 2.38, 18.93], [2.47, 4.75, 18.93], [4.78, 7.13, 18.93], [4.47, 3.57, 19.61], [6.78, 1.19, 19.61], [6.78, 5.94, 19.61], [2.31, 7.14, 20.3], [5.78, 7.13, 20.3], [4.77, 5.94, 20.97], [4.78, 1.18, 20.99], [0.1, 3.59, 21.12], [6.78, 7.12, 21.66], [2.12, 4.77, 21.76], [2.1, 2.37, 21.69], [4.59, 3.58, 22.35], [1.15, 3.56, 22.46], [0.15, 2.37, 23.16], [0.18, 4.72, 23.23], [2.62, 7.19, 22.97], [2.21, 3.51, 23.75], [4.58, 1.16, 23.78], [4.67, 6.02, 23.63], [0.04, 14.22, 24.39], [3.54, 0.0, 24.48], [2.69, 5.9, 24.94], [2.7, 1.24, 25.25], [4.62, 14.04, 25.73], [4.62, 14.26, 6.54], [6.69, 8.31, 7.19], [6.7, 13.1, 7.19], [2.18, 0.0, 8.01], [5.69, 0.0, 7.83], [4.69, 13.06, 8.56], [4.68, 8.33, 8.56], [0.15, 10.7, 8.66], [6.65, 0.01, 9.27], [2.2, 11.87, 9.19], [2.19, 9.52, 9.2], [4.72, 10.7, 9.97], [1.2, 10.7, 9.94], [0.26, 9.5, 10.7], [0.26, 11.89, 10.7], [2.46, 14.26, 10.7], [2.27, 10.7, 11.26], [4.46, 8.31, 11.37], [4.46, 13.08, 11.37], [6.92, 0.0, 12.04], [3.47, 14.26, 12.07], [2.47, 13.07, 12.75], [2.47, 8.32, 12.75], [4.78, 10.7, 12.75], [4.47, 14.26, 13.44], [6.78, 11.88, 13.44], [6.78, 9.51, 13.44], [2.31, 10.7, 14.12], [5.78, 10.7, 14.12], [4.78, 9.51, 14.81], [4.78, 11.88, 14.81], [0.16, 14.26, 14.81], [6.78, 10.7, 15.49], [2.16, 8.32, 15.5], [2.16, 13.07, 15.5], [4.63, 14.26, 16.18], [1.16, 14.26, 16.18], [0.16, 13.07, 16.87], [0.16, 8.32, 16.87], [2.47, 10.7, 16.87], [2.16, 14.26, 17.55], [4.47, 11.88, 17.56], [4.47, 9.51, 17.56], [6.94, 10.7, 18.24], [3.47, 10.7, 18.24], [2.47, 9.51, 18.93], [2.47, 11.88, 18.93], [4.78, 14.26, 18.93], [4.47, 10.7, 19.61], [6.78, 8.32, 19.61], [6.78, 13.07, 19.61], [2.31, 0.0, 20.32], [5.78, 14.26, 20.29], [4.78, 13.08, 20.97], [4.78, 8.31, 20.98], [0.08, 10.72, 21.09], [6.78, 14.26, 21.66], [2.05, 11.94, 21.69], [2.1, 9.55, 21.62], [4.56, 10.69, 22.34], [1.14, 10.7, 22.42], [0.17, 9.49, 23.13], [0.12, 11.85, 23.17], [2.48, 0.13, 23.16], [2.2, 10.7, 23.7], [4.55, 8.41, 23.72], [4.38, 13.03, 23.66], [0.14, 7.14, 24.47], [3.61, 7.15, 24.34], [2.47, 13.13, 25.19], [2.57, 8.24, 25.13], [4.62, 7.18, 25.7], [6.25, 0.68, 44.93], [1.04, 12.56, 45.27], [4.54, 12.57, 45.27], [2.79, 12.56, 42.78], [4.53, 0.68, 42.62], [1.04, 0.68, 42.62], [6.26, 0.68, 40.14], [1.09, 12.56, 40.14], [4.49, 12.56, 40.14], [2.79, 12.56, 37.61], [4.56, 0.68, 37.61], [1.02, 0.68, 37.61], [6.26, 0.68, 35.09], [1.09, 12.56, 35.09], [4.49, 12.56, 35.09], [2.79, 12.56, 32.57], [4.56, 0.68, 32.57], [1.02, 0.68, 32.57], [6.18, 0.7, 30.08], [1.15, 12.61, 29.97], [4.61, 12.41, 30.08], [2.92, 12.44, 27.67], [3.76, 0.81, 28.32], [0.37, 0.77, 27.27], [6.25, 5.43, 44.93], [1.04, 3.06, 45.27], [4.54, 3.06, 45.27], [2.79, 3.06, 42.78], [4.53, 5.43, 42.62], [1.04, 5.43, 42.62], [6.26, 5.43, 40.14], [1.09, 3.05, 40.14], [4.49, 3.05, 40.14], [2.79, 3.05, 37.61], [4.56, 5.43, 37.61], [1.02, 5.43, 37.61], [6.26, 5.43, 35.09], [1.09, 3.05, 35.09], [4.49, 3.05, 35.09], [2.79, 3.05, 32.57], [4.56, 5.43, 32.57], [1.02, 5.43, 32.57], [6.25, 5.41, 30.03], [1.17, 3.09, 29.92], [4.69, 3.1, 30.36], [2.34, 3.02, 27.33], [4.22, 5.1, 27.76], [0.7, 5.67, 27.2], [6.25, 10.19, 44.93], [1.04, 7.81, 45.27], [4.54, 7.81, 45.27], [2.79, 7.81, 42.78], [4.53, 10.18, 42.62], [1.04, 10.18, 42.62], [6.26, 10.19, 40.14], [1.09, 7.81, 40.14], [4.49, 7.81, 40.14], [2.79, 7.81, 37.61], [4.56, 10.19, 37.61], [1.02, 10.19, 37.61], [6.26, 10.19, 35.09], [1.09, 7.81, 35.09], [4.49, 7.81, 35.09], [2.79, 7.81, 32.57], [4.56, 10.19, 32.57], [1.02, 10.19, 32.57], [6.41, 10.16, 29.9], [1.21, 7.75, 30.02], [4.64, 7.86, 30.04], [2.99, 7.78, 27.67], [4.69, 10.19, 27.26], [1.15, 10.1, 27.36]], "largest_force_eV_per_A": 0.223}, "run_times": ["structure search with the learned potential PET-MAD and D3 (216 atoms): 649 s on 16 vCPUs (Intel Xeon).", "r²SCAN+rVV10 potentials and edges of a bulk crystal in our DFT code, 2 runs (3 to 8 atoms): 4 to 7 s each on 16 vCPUs (AMD EPYC, Intel Xeon).", "HSE06 band edges of a bulk crystal in our DFT code, 2 runs (3 to 8 atoms): 5 to 8 s each on 16 vCPUs (AMD EPYC).", "r²SCAN+rVV10 relaxation of a slab in our DFT code, 3 runs (72 to 216 atoms): 28 to 1,315 s each on 16 vCPUs (AMD EPYC).", "r²SCAN+rVV10 single point of a slab in our DFT code, 3 runs (72 to 216 atoms): 19 to 366 s each on 16 vCPUs (AMD EPYC, Intel Xeon)."]}